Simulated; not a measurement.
{"formula": "Hf2RuGa3", "space_group": "P6_3/mmc", "property": "plasma frequency and Fermi velocity", "method": {"name": "r²SCAN", "program": "The DFT code and BoltzTraP2 26.3.1", "known_error": "In our tests on 28 metals, its plasma frequencies missed the measured ones by 13% in the median and were mostly too high, most of all in the magnets Fe and FeSn, at 1.7 and 2.6 times the measured."}, "notes": ["BoltzTraP2 interpolated the bands from 585 irreducible k-points. The sums over the Fermi surface are at 300 K, without spin–orbit coupling. The plasma frequency is Drude's, unscreened. All electrons are taken to have one mean free path λ, which isn't calculated. Correlations that make electrons heavier are left out.", "These are the figures of the magnetic order that is given, and can change much with that order."], "caution": "The crystal's structure or ground state is in some doubt; see the notes after the results.", "values": {"plasma_frequency_eV": 2.82, "rms_fermi_velocity_1e5_m_per_s": 2.83, "resistivity_times_mean_free_path_1e-16_ohm_m2": 20.3, "lowest_plasma_frequency_eV": 2.26, "highest_plasma_frequency_eV": 3.7, "resistivity_times_mean_free_path_along_best_axis_1e-16_ohm_m2": 13.0, "resistivity_times_mean_free_path_along_worst_axis_1e-16_ohm_m2": 28.3, "spin_polarisation_of_current_percent": 20}, "structure": {"cell": {"a": 5.194, "c": 8.38}, "sites": [["Hf", "4f", "1/3", "2/3", 0.0566], ["Ru", "2a", 0, 0, 0], ["Ga", "6h", 0.8312, 0.6624, 0.25]], "relaxed_in": "r²SCAN", "starting_structure": "a guess, made by putting other elements into another crystal's structure, and relaxing or resizing it with learned potentials"}, "ground_state": {"method": "r²SCAN", "program": "dft", "energy_above_hull_meV_per_atom": 25, "magnetic_order": "ferromagnetic", "kind_of_order_is_decided_in_this_method": false}, "notes_on_the_results": {"notes": ["The plasma frequency is 2.26 eV in the ab plane and 3.70 along c, with a root mean square of 2.82.", "The resistivity times λ is 28.3 × 10⁻¹⁶ Ω m² in the ab plane and 13.0 along c, with a harmonic mean of 20.3.", "The mean plasma frequency is 2.18 eV for the majority spin and 1.79 eV for the minority spin, which add in squares. In these sums the two spins have 0.45 and 0.17 states per eV and atom, with root-mean-square velocities of 2.57 and 3.43 × 10⁵ m/s. With one relaxation time, the current's spin polarisation is 20%, in favour of the majority spin.", "The remaining notes are on the crystal's structure and ground state.", "The magnetic order is undecided, since the lowest states are too close to rank with confidence. DFT often gives a metal weak moments that the real one lacks, so this one's may not be real."]}, "run_times": {"this_property": ["r²SCAN single point with band energies, 7 runs (12 atoms, 600 k-points, spin-polarised): from 20 s (bands at 48 k-points) to 64 s (bands at 585 k-points) on 16 vCPUs (AMD EPYC), summing to 5.1 min.", "BoltzTraP2, band interpolation and Boltzmann transport, 4 runs (12 atoms): from 4 s (13 bands, 48 irreducible k-points) to 9 s (13 bands, 585 irreducible k-points) on 4 vCPUs (Intel Xeon), summing to 22 s.", "Together these used 83 vCPU-minutes."]}}